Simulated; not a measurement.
{"material": "amorphous Ge₁₈Sb₁₂Se₇₀", "family": "chalcogenide glasses", "design": {"Ge": 18, "As": 0, "Sb": 12, "Si": 0, "Ga": 0, "chalcogens": {"Se": 100}}, "nominal_atomic_percent": {"Ge": 18, "Sb": 12, "Se": 70.0}, "method": "One small cell of this glass, which a learned potential quenched from the melt. r²SCAN-D3 in the DFT code relaxed the atoms without spin, in a cell whose volume the potential had set, and HSE06 was run on the result. A gap lies between a cell's highest filled and lowest empty levels at Γ. The gap without tail states leaves about four orbitals per hundred atoms out of each band. The formation energy is from the elements' crystals, with no correction. The quench is many orders of magnitude faster than any real melt's, and the glass has no hydrogen or pores, so a deposited film may be denser or lighter. This composition may crystallise or unmix when it is really melted. In tests r²SCAN-D3 lowered the potential's resting cells by 20 to 75 meV/atom, so the potential's structures are approximate.", "check_against_measurements": "None of these values has been checked against measurements.", "atoms_in_the_cell": {"Ge": 15, "Sb": 10, "Se": 58}, "shows_crystalline_order": false, "formation_energy_ev_per_atom": -0.158, "relaxation": {"converged": true, "steps": 23, "energy_change_ev": -1.931, "largest_force_left_ev_per_angstrom": 0.041}, "structure_from_the_learned_potential": {"cubic_cell_side_angstrom": 13.795, "positions_angstrom": {"Ge": [[8.052, 4.29, 8.594], [11.337, 11.411, 0.274], [3.964, 1.854, 3.972], [8.648, 3.104, 5.123], [7.077, 8.817, 3.256], [5.993, 3.718, 2.535], [0.264, 4.312, 6.412], [2.137, 0.561, 11.811], [3.638, 12.817, 0.342], [7.61, 10.332, 10.449], [1.232, 12.313, 8.159], [8.083, 6.942, 10.967], [13.564, 9.703, 9.077], [8.28, 3.249, 11.763], [2.08, 5.139, 8.831]], "Sb": [[13.027, 4.343, 2.302], [12.951, 1.042, 0.202], [6.305, 0.095, 11.893], [1.101, 5.671, 12.741], [3.159, 9.084, 8.866], [1.937, 13.19, 4.706], [11.704, 9.1, 5.966], [0.537, 10.077, 0.966], [4.076, 6.849, 1.808], [8.528, 0.205, 7.566]], "Se": [[1.488, 4.1, 1.01], [3.575, 6.728, 7.844], [3.25, 1.051, 9.747], [10.545, 11.436, 5.606], [5.461, 9.566, 11.269], [6.725, 12.084, 7.369], [10.089, 2.021, 10.794], [0.051, 1.631, 11.62], [12.532, 9.752, 12.879], [5.915, 12.235, 0.038], [5.748, 7.223, 11.42], [10.669, 12.507, 7.669], [4.399, 4.18, 4.274], [4.338, 9.383, 5.093], [13.651, 8.01, 2.48], [11.46, 3.119, 0.453], [9.111, 5.366, 12.467], [6.511, 3.544, 10.229], [10.221, 3.275, 8.792], [0.592, 5.692, 4.592], [10.647, 4.37, 5.678], [13.573, 5.584, 8.401], [1.698, 1.577, 3.313], [6.888, 3.657, 6.628], [1.229, 8.491, 10.512], [12.328, 6.607, 1.149], [3.351, 1.366, 13.684], [13.448, 11.944, 9.882], [12.679, 11.681, 2.219], [2.613, 8.514, 3.838], [11.472, 8.797, 8.546], [2.237, 12.026, 12.364], [8.9, 0.761, 5.016], [5.71, 1.341, 2.457], [6.978, 11.159, 3.787], [8.357, 12.533, 10.968], [9.548, 7.687, 5.554], [5.975, 8.562, 1.184], [5.372, 4.793, 0.541], [1.226, 10.057, 7.098], [2.768, 4.486, 11.027], [4.169, 0.302, 5.73], [9.207, 8.949, 11.524], [9.113, 10.654, 0.752], [9.334, 8.035, 3.238], [8.379, 6.643, 8.607], [0.398, 0.182, 6.751], [5.975, 7.674, 5.029], [3.117, 11.727, 2.325], [11.049, 13.432, 12.891], [7.667, 10.038, 8.059], [8.827, 12.022, 2.636], [3.467, 12.632, 8.906], [7.556, 1.8, 13.466], [12.323, 2.72, 5.922], [2.257, 3.337, 7.261], [2.709, 7.62, 13.48], [8.277, 4.17, 3.005]]}}, "structure_relaxed_by_dft": {"cubic_cell_side_angstrom": 13.795, "positions_angstrom": {"Ge": [[8.162, 4.386, 8.507], [11.467, 11.528, 0.466], [4.144, 1.862, 3.994], [8.788, 3.252, 5.102], [6.664, 8.895, 3.294], [6.183, 3.522, 2.364], [0.495, 4.666, 6.46], [2.207, 0.22, 11.863], [3.788, 12.56, 0.445], [7.347, 10.397, 10.336], [0.915, 12.405, 8.069], [8.073, 6.997, 11.075], [13.587, 9.714, 8.929], [8.399, 3.321, 11.736], [2.32, 5.154, 8.915]], "Sb": [[12.92, 4.418, 1.84], [13.002, 1.141, 0.094], [6.134, 0.291, 11.999], [1.108, 5.638, 12.602], [3.503, 8.924, 8.838], [2.182, 13.215, 4.939], [11.368, 9.358, 5.911], [0.507, 9.881, 1.059], [4.156, 6.543, 1.596], [8.226, 0.254, 7.635]], "Se": [[1.55, 4.135, 0.853], [4.205, 6.515, 8.359], [3.254, 0.715, 9.74], [11.025, 11.955, 6.035], [5.142, 9.338, 11.2], [6.525, 12.048, 7.128], [10.031, 2.027, 10.602], [0.104, 1.183, 11.466], [12.639, 10.045, 12.827], [6.071, 12.164, 13.68], [5.751, 7.112, 11.664], [10.319, 12.631, 8.16], [4.693, 4.158, 4.124], [3.463, 8.852, 5.418], [12.703, 8.235, 2.452], [11.742, 3.38, 13.55], [9.168, 5.453, 12.526], [6.644, 3.63, 10.171], [10.323, 3.373, 8.674], [1.379, 5.628, 4.408], [10.697, 4.676, 5.709], [0.233, 6.146, 8.303], [1.85, 1.54, 3.483], [7.019, 4.138, 6.452], [1.381, 8.539, 10.345], [12.19, 6.668, 0.79], [3.446, 1.114, 13.693], [13.328, 11.874, 9.908], [13.018, 11.836, 2.25], [1.608, 7.949, 4.188], [11.502, 8.688, 8.431], [2.375, 11.728, 12.453], [9.004, 0.917, 5.164], [5.741, 1.192, 2.383], [7.024, 11.272, 3.426], [8.021, 12.641, 10.703], [9.072, 8.031, 5.806], [5.901, 8.438, 1.113], [5.486, 4.625, 0.383], [0.894, 10.29, 6.897], [2.742, 4.275, 11.078], [4.349, 0.537, 5.921], [8.973, 9.141, 11.532], [9.507, 10.345, 1.001], [8.695, 7.657, 3.525], [8.432, 6.74, 8.761], [0.394, 0.398, 6.71], [5.455, 7.715, 4.994], [3.316, 11.669, 2.499], [10.814, 13.633, 13.451], [7.421, 10.07, 7.968], [9.337, 11.243, 3.212], [3.222, 12.406, 8.727], [7.754, 1.828, 13.436], [12.521, 3.132, 5.896], [2.301, 3.376, 7.327], [2.761, 7.512, 13.382], [8.483, 3.952, 2.833]]}}, "run_times": ["a learned potential's quench at 0.5 K/ps in LAMMPS, 4 melts to a run, 4 runs (400 atoms): 5,717 to 5,793 s each on 4 vCPUs (AMD EPYC).", "a learned potential's quench of 6 small cells in LAMMPS (80 atoms): 212 s on 4 vCPUs (AMD EPYC).", "r²SCAN-D3 relaxation, 6 runs (80 to 83 atoms): 244 to 611 s each on 16 vCPUs (AMD EPYC, Intel Xeon).", "r²SCAN-D3 single point, 6 runs (80 to 83 atoms): 11 to 27 s each on 16 vCPUs (AMD EPYC, Intel Xeon).", "HSE06 single point, 6 runs (80 to 83 atoms): 34 to 120 s each on 16 vCPUs (AMD EPYC, Intel Xeon)."]}